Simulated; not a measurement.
{"property": "how strain changes a point defect's energies", "host": "bixbyite In2O3", "formula": "In2O3", "defect": "Pd on a site of In", "symbol": "Pd_In", "method": "Plane-wave PAW DFT, in a supercell of 160 sites with one k-point away from Γ, Gaussian smearing of 0.01 eV and no symmetry, at 0 K and without vibrations, dispersion or spin–orbit coupling. Each charge starts from its own lowest site, structure and spin, which a search of many sites, rebonded shapes and random moves had found in r²SCAN and HSE06, without strain. HSE06 relaxed the atoms to 0.005 eV/Å without strain, and to 0.01 at each strain of the series. DD-r²SCAN and r²SCAN each moved the atoms again, without strain. Each method has its own lattice and elastic constants, and its cutoff's middle is 510 eV in HSE06, 570 eV in DD-r²SCAN and 570 eV in r²SCAN. DD-r²SCAN is a dielectric-dependent global hybrid on r²SCAN, whose 23.2% of exact exchange is the inverse of r²SCAN's optical permittivity. Each relaxed cell was searched for lower electronic states, with an open shell's net spin held. A strained one starts from the unstrained structure and magnetic order, so another form may come lower under strain. Dipoles come from the stress less the perfect supercell's, averaged over the defect's own symmetry. Charged formation energies have Kumagai and Oba's correction, with r²SCAN's static permittivity and its slope in the strain. Their dipoles take the band edge's own slope, in place of the program's estimated offset.", "known_error": "Against measurements, and as a share of their mean size, HSE06 missed the volumes of 12 dopants in Si, Ge, GaAs and diamond by 20% on average, the pressure shifts of 16 levels in Si, Ge, GaAs and InP by 19%, and the traceless dipoles of 6 defects in Si and diamond by 26%, with every clear sign right. Most of those levels' shifts are largely the band's own. No other host was checked, and so no oxide or nitride.", "definitions": "Strain and stress are positive in tension. The conventional cell's a lies along x and its b in the plane of x and y, and tensors are listed as xx, yy, zz, yz, xz and xy. The elastic dipole is minus the formation energy's slope in the strain, with the atoms' chemical potentials fixed. The relaxation volume is that energy's slope in the pressure, where 1 Å³ is 6.24 meV/GPa. It's the crystal's change of volume at a fixed number of sites. An atom's listed neighbours are only its nearest, and may leave out bonds that are over about a tenth longer. A charged defect's values depend on where its electrons go, and have the Fermi level tied to the valence band's top unless they name the conduction band. Where a strain splits either edge, dipoles and slopes take its mean, while the series takes the highest valence state and the lowest conduction one. Under biaxial strain the crystal is a film on the named plane with a free face, and under uniaxial stress a bar along the named direction with free sides, both by linear elasticity. Slopes are for the printed orientation under each equivalent plane or direction. The series takes at each sign the one that lowers the energy most, as if the defect could turn. Each charge is oriented and turned by itself, so the difference of two charges' printed slopes needn't be a level's. The values hold only for the printed form and its copies under the host's symmetry. Any form on an unlike site or along an unlike bond wasn't strained, though it can lie close in energy and have slopes of the other sign.", "notes": ["All the methods share a supercell and k-point that needn't have the host's symmetry. Where an unpaired electron has nearly equal orbitals to choose from, that can pick one or turn the dipole."], "host_crystal": {"space_group": "Ia-3", "a_b_c_Å": {"HSE06": [10.139, 10.139, 10.139], "DD-r²SCAN": [10.079, 10.079, 10.079], "r²SCAN": [10.157, 10.157, 10.157]}, "volume_per_atom_Å3": {"HSE06": 13.03, "DD-r²SCAN": 12.8, "r²SCAN": 13.1}, "bulk_modulus_GPa": {"HSE06": 171, "DD-r²SCAN": 186, "r²SCAN": 169}, "elastic_constants_in_HSE06_GPa": {"C11": 260, "C12": 127, "C44": 67}, "band_gap_eV": {"HSE06": 2.64, "DD-r²SCAN": 3.67, "r²SCAN": 1.67}, "gap_under_pressure_meV_per_GPa": {"HSE06": 37.1, "DD-r²SCAN": 35.6, "r²SCAN": 33.7}, "dipole_to_add_per_unit_charge_for_the_conduction_band_in_HSE06_eV": [6.3, 6.3, 6.3, 0.0, 0.0, 0.0]}, "states": [{"charge": 1, "net_spin_μB": 0, "structure_in_HSE06": {"point_group_within_0.1_Å": "-3", "in_words": "One Pd has 6 O at 2.02 Å, and lies on a site of In, which in the perfect crystal has 6 neighbours at a mean 2.18 Å.", "nearest_atoms_Å": ["Pd 0.00 0.00 0.00", "O -1.27 -1.30 -0.87", "O 0.87 -1.27 1.30", "O -0.87 1.27 -1.30", "O -1.30 0.87 1.27", "O 1.27 1.30 0.87", "O 1.30 -0.87 -1.27"]}, "Bader_charges_and_volumes_in_HSE06": "Pd +1.55 e and 11.5 Å³; the perfect host's In +1.97 e and 12.1 Å³; the perfect host's O -1.32 e and 13.6 Å³", "elastic_dipole_eV": {"HSE06": [-7.1, -7.1, -7.1, -0.6, -0.6, 0.6], "DD-r²SCAN": [-7.5, -7.5, -7.5, -0.6, -0.6, 0.6], "r²SCAN": [-6.2, -6.2, -6.2, -0.4, -0.4, 0.4]}, "relaxation_volume_Å3": {"HSE06": -6.7, "DD-r²SCAN": -6.4, "r²SCAN": -5.8}, "relaxation_volume_with_the_Fermi_level_at_the_conduction_band_Å3": {"HSE06": -0.7, "DD-r²SCAN": -0.7, "r²SCAN": -0.4}, "slopes_of_the_formation_energy": {"meV_per_%_of_biaxial_strain": {"(0 0 1), (0 1 0), (1 0 0)": {"HSE06": 73, "DD-r²SCAN": 74, "r²SCAN": 62}}, "meV_per_%_of_strain_under_uniaxial_stress": {"[1 1 0], [1 0 -1], [0 1 -1]": {"HSE06": 16, "DD-r²SCAN": 18, "r²SCAN": 16}, "[1 -1 0], [1 0 1], [0 1 1]": {"HSE06": 33, "DD-r²SCAN": 33, "r²SCAN": 26}}}}, {"charge": 0, "net_spin_μB": 1, "structure_in_HSE06": {"point_group_within_0.04_Å": "-1", "in_words": "One Pd has 4 O at 2.06 Å and 2 O at 2.27 Å, and lies on a site of In, which in the perfect crystal has 6 neighbours at a mean 2.18 Å. The largest moments, in μB, are 0.63 on Pd, 0.13 on O and 0.13 on O.", "nearest_atoms_Å": ["Pd 0.00 0.00 0.00", "O 0.91 -1.26 1.34", "O -0.91 1.26 -1.34", "O -1.32 0.90 1.30", "O 1.32 -0.90 -1.30", "O -1.39 -1.47 -1.02", "O 1.39 1.47 1.02"]}, "Bader_charges_and_volumes_in_HSE06": "Pd +1.33 e and 13.2 Å³", "elastic_dipole_eV": {"HSE06": [-3.2, -5.6, -3.0, 1.0, 0.9, 2.0], "DD-r²SCAN": [-3.3, -5.8, -3.0, 1.1, 0.8, 2.0], "r²SCAN": [-2.7, -5.0, -2.5, 1.1, 0.8, 1.7]}, "relaxation_volume_Å3": {"HSE06": -3.7, "DD-r²SCAN": -3.5, "r²SCAN": -3.2}, "slopes_of_the_formation_energy": {"meV_per_%_of_biaxial_strain": {"(0 0 1)": {"HSE06": 59, "DD-r²SCAN": 61, "r²SCAN": 53}, "(0 1 0)": {"HSE06": 7, "DD-r²SCAN": 4, "r²SCAN": 2}, "(1 0 0)": {"HSE06": 54, "DD-r²SCAN": 54, "r²SCAN": 48}}, "meV_per_%_of_strain_under_uniaxial_stress": {"[1 1 0]": {"HSE06": -7, "DD-r²SCAN": -5, "r²SCAN": -5}, "[1 -1 0]": {"HSE06": 47, "DD-r²SCAN": 48, "r²SCAN": 41}, "[1 0 -1]": {"HSE06": 14, "DD-r²SCAN": 12, "r²SCAN": 11}, "[1 0 1]": {"HSE06": -9, "DD-r²SCAN": -9, "r²SCAN": -10}, "[0 1 -1]": {"HSE06": 31, "DD-r²SCAN": 33, "r²SCAN": 30}, "[0 1 1]": {"HSE06": 6, "DD-r²SCAN": 4, "r²SCAN": 2}}}}], "levels": [{"transition": "(+1/0)", "notes": ["In r²SCAN it lies outside the gap."], "above_the_valence_band_eV": {"HSE06": 2.28, "DD-r²SCAN": 2.65, "r²SCAN": 1.76}, "growth_of_its_distance_from_the_valence_band_meV_per_GPa": {"HSE06": 19, "DD-r²SCAN": 19, "r²SCAN": 16}, "growth_of_its_distance_from_the_conduction_band_meV_per_GPa": {"HSE06": 18, "DD-r²SCAN": 17, "r²SCAN": 17}}], "agreement_of_the_methods": "Each of the defect's volumes and slopes has 3 methods. Of the 14 that aren't close to zero, they agree on every sign, and their range is a median 13% of the largest size. They agree on the order of the charges' volumes.", "series_in_HSE06": {"hydrostatic_pressure": {"volume_change_%": [-1.5, 0.0, 1.5], "pressure_GPa": [2.66, 0.0, -2.47], "band_gap_eV": [2.734, 2.637, 2.543], "charge_+1": {"change_in_formation_energy_meV": [-108, 0, 103], "the_same_at_the_conduction_band_meV": [-12, 0, 9], "mean_distance_from_Pd_to_its_6_nearest_O_Å": [2.011, 2.019, 2.027]}, "charge_0": {"change_in_formation_energy_meV": [-60, 0, 57], "mean_distance_from_Pd_to_its_6_nearest_O_Å": [2.116, 2.127, 2.137]}, "(+1/0)_above_the_valence_band_eV": [2.332, 2.284, 2.238]}, "biaxial_strain_on_(0 0 1)_unless_another_is_named": {"strain_%": [-2.0, -1.0, 0.0, 1.0, 2.0], "stress_GPa": [-5.54, -2.7, 0.0, 2.56, 4.99], "volume_change_per_unit_strain": 1.02, "band_gap_eV": [2.72, 2.685, 2.637, 2.558, 2.467], "rise_of_the_valence_top_beyond_its_mean_slope_meV": [38, 15, 0, 13, 33], "charge_+1": {"change_in_formation_energy_meV": [-112, -58, 0, 84, 172], "the_same_at_the_conduction_band_meV": [-29, -11, 0, 4, 2], "mean_distance_from_Pd_to_its_6_nearest_O_Å": [2.008, 2.013, 2.019, 2.025, 2.03]}, "charge_0": {"plane": ["(0 0 1)", "(0 0 1)", null, "(0 1 0)", "(0 1 0)"], "change_in_formation_energy_meV": [-122, -60, 0, 5, 6], "mean_distance_from_Pd_to_its_6_nearest_O_Å": [2.115, 2.121, 2.127, 2.136, 2.146]}, "(+1/0)_above_the_valence_band_eV": [2.273, 2.282, 2.284, 2.205, 2.117]}, "uniaxial_stress_along_[1 1 0]_unless_another_is_named": {"strain_%": [-1.0, 0.0, 1.0], "stress_GPa": [-1.81, 0.0, 1.74], "volume_change_per_unit_strain": 0.35, "band_gap_eV": [2.654, 2.637, 2.612], "rise_of_the_valence_top_beyond_its_mean_slope_meV": [5, 0, 3], "charge_+1": {"direction": ["[1 -1 0]", null, "[1 1 0]"], "change_in_formation_energy_meV": [-27, 0, 18], "the_same_at_the_conduction_band_meV": [-10, 0, -8], "mean_distance_from_Pd_to_its_6_nearest_O_Å": [2.017, 2.019, 2.021]}, "charge_0": {"direction": ["[1 -1 0]", null, "[1 0 1]"], "change_in_formation_energy_meV": [-46, 0, -11], "mean_distance_from_Pd_to_its_6_nearest_O_Å": [2.126, 2.127, 2.13]}, "(+1/0)_above_the_valence_band_eV": [2.265, 2.284, 2.255]}}, "run_times": ["HSE06 relaxation and search for lower states of the perfect supercell, in the DFT code (160 atoms): 33 s on one H200.", "HSE06 relaxation and search for lower states, in the DFT code, 2 runs (160 atoms): 34 to 38 s each on one H100.", "HSE06 relaxations and searches for lower states under strain of the perfect supercell, in the DFT code (160 atoms): 53 s on one H100.", "HSE06 relaxations and searches for lower states under strain of the perfect supercell, in the DFT code, 5 runs (160 atoms): 62 to 116 s each on one H200.", "HSE06 relaxations and searches for lower states under strain, in the DFT code, 2 runs (160 atoms): 220 to 239 s each on one H100.", "DD-r²SCAN relaxation and search for lower states of the perfect supercell, in the DFT code (160 atoms): 50 s on one H100.", "DD-r²SCAN relaxation and search for lower states, in the DFT code, 2 runs (160 atoms): 49 to 56 s each on one H100.", "r²SCAN relaxation and search for lower states of the perfect supercell, in the DFT code (160 atoms): 91 s on 16 vCPUs (AMD EPYC).", "r²SCAN relaxation and search for lower states, in the DFT code, 2 runs (160 atoms): 213 to 246 s each on 16 vCPUs (AMD EPYC, Intel Xeon)."]}